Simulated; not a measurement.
{"series": "Wet etching by F⁻, with 3 further water molecules: SiF₃ bound to a larger piece of Si or SiGe", "what_changes": "the group that leaves", "about": "These values are gathered from the members' own records, and the series may have further members that aren't given here. A pair of members is compared in the methods that have both. The methods disagree on it if two put it in opposite orders, each by more than any stated margin, and it's otherwise too close to tell if one is within that margin. Signs are counted likewise. A percentage is null where the mean size is within the margin. Agreement between methods doesn't show that they're right.", "quantities": [{"quantity": "the free-energy barrier at 25 °C, in kJ/mol, as the largest rise from the separate reactants, their complex or an intermediate", "methods_and_checks": ["Each cluster is a free molecule, whose name gives the bond that breaks after a dash, or as atoms 1 and 2 of its SMILES, and one step's rate isn't a film's etch rate. The functionals' values are def2-TZVPD single points by PySCF 2.15.1, in SMD water unless another continuum is named, on B3LYP-D4's structures, which a learned potential proposed, and with B3LYP-D4's vibrations. Any CCSD(T) is Psi4 1.11's DLPNO, with MP2's correction to the basis limit and ωB97M-V's solvation. The separate reactants are the cluster alone, and the etchant with its waters, each at 1 mol/L but for water, which is pure. Every method's barrier is along the path whose top is the lowest found by ωB97M-V, though it may start from a minimum beside that path, and every method's highest free energy is on that same path, which needn't be the lowest by the other methods. These calculations missed their check against measurements. ωB97M-V's barriers are 13 kJ/mol (17%) off on average for molecules in water, and order 49 of 53 clearly different pairs rightly, but its differences are about as far off as the measured ones are large. Against films' etch rates it's 27 kJ/mol (30%) off for Si, Ge and their compounds, and 44 (54%) too low for metals' oxides. It orders only 24 of 35 clear pairs of films rightly, and wrongly makes nitride faster than silica in dilute HF, and Ge slower than Si in H₂O₂."], "members": [{"member": "SiF₃–SiH₃", "note": "Associative.", "ωB97M-V": 74.4, "PBE0-D3(BJ)": 77.1, "r²SCAN-D4": 66.9, "LC-ωPBE-D3(BJ)": 91.4, "CCSD(T)": 82.0, "ωB97M-V in C-PCM": 72.2}, {"member": "SiF₃–SiH₂SiH₃", "note": "Associative.", "ωB97M-V": 68.6, "PBE0-D3(BJ)": 71.2, "r²SCAN-D4": 62.3, "LC-ωPBE-D3(BJ)": 88.1, "CCSD(T)": 75.9, "ωB97M-V in C-PCM": 63.7}, {"member": "SiF₃–SiH(SiH₃)₂", "note": "Associative.", "ωB97M-V": 53.8, "PBE0-D3(BJ)": 58.1, "r²SCAN-D4": 48.8, "LC-ωPBE-D3(BJ)": 74.7, "CCSD(T)": 61.1, "ωB97M-V in C-PCM": 49.8}, {"member": "SiF₃–Si(SiH₃)₂GeH₃", "note": "Associative. Its record lists a doubt.", "ωB97M-V": 41.2, "PBE0-D3(BJ)": 44.1, "r²SCAN-D4": 35.1, "LC-ωPBE-D3(BJ)": 62.9, "ωB97M-V in C-PCM": 34.9}, {"member": "SiF₃–Si(SiH₃)(GeH₃)₂", "note": "Associative.", "ωB97M-V": 47.8, "PBE0-D3(BJ)": 49.4, "r²SCAN-D4": 40.1, "LC-ωPBE-D3(BJ)": 68.2, "ωB97M-V in C-PCM": 49.5}, {"member": "SiF₃–Ge(SiH₃)₃", "note": "Associative. Its record lists a doubt.", "ωB97M-V": 26.3, "PBE0-D3(BJ)": 33.6, "r²SCAN-D4": 26.6, "LC-ωPBE-D3(BJ)": 40.4, "ωB97M-V in C-PCM": 36.2}, {"member": "SiF₃–Ge(GeH₃)₃", "note": "Associative. Its record lists a doubt.", "ωB97M-V": 31.3, "PBE0-D3(BJ)": 36.8, "r²SCAN-D4": 30.5, "LC-ωPBE-D3(BJ)": 53.4, "ωB97M-V in C-PCM": 36.7}], "agreement": {"margin": 4.0, "all methods": {"on_each_member's_sign": {"agree": 7, "disagree": 0}, "on_each_pair's_order": {"agree": 16, "disagree": 0, "too_close_to_tell": 5}}, "PBE0-D3(BJ) against ωB97M-V": {"on_each_member's_sign": {"agree": 7, "disagree": 0}, "on_each_pair's_order": {"agree": 20, "disagree": 0, "too_close_to_tell": 1}, "mean_difference": 3.84, "mean_absolute_difference_as_percent_of_the_mean_size": 7.8, "mean_absolute_difference_in_changes_between_members_as_percent_of_their_mean_size": 10.6}, "r²SCAN-D4 against ωB97M-V": {"on_each_member's_sign": {"agree": 7, "disagree": 0}, "on_each_pair's_order": {"agree": 20, "disagree": 0, "too_close_to_tell": 1}, "mean_difference": -4.73, "mean_absolute_difference_as_percent_of_the_mean_size": 9.8, "mean_absolute_difference_in_changes_between_members_as_percent_of_their_mean_size": 16.7}, "LC-ωPBE-D3(BJ) against ωB97M-V": {"on_each_member's_sign": {"agree": 7, "disagree": 0}, "on_each_pair's_order": {"agree": 20, "disagree": 0, "too_close_to_tell": 1}, "mean_difference": 19.4, "mean_absolute_difference_as_percent_of_the_mean_size": 39.5, "mean_absolute_difference_in_changes_between_members_as_percent_of_their_mean_size": 15.0}, "ωB97M-V in C-PCM against ωB97M-V": {"on_each_member's_sign": {"agree": 7, "disagree": 0}, "on_each_pair's_order": {"agree": 17, "disagree": 0, "too_close_to_tell": 4}, "mean_difference": -0.0571, "mean_absolute_difference_as_percent_of_the_mean_size": 10.0, "mean_absolute_difference_in_changes_between_members_as_percent_of_their_mean_size": 32.4}, "CCSD(T) against ωB97M-V": {"on_each_member's_sign": {"agree": 3, "disagree": 0}, "on_each_pair's_order": {"agree": 3, "disagree": 0}, "mean_difference": 7.4, "mean_absolute_difference_as_percent_of_the_mean_size": 11.3, "mean_absolute_difference_in_changes_between_members_as_percent_of_their_mean_size": 1.5}}}, {"quantity": "the path's highest free energy above the separate reactants at 25 °C, in kJ/mol", "methods_and_checks": ["Each cluster is a free molecule, whose name gives the bond that breaks after a dash, or as atoms 1 and 2 of its SMILES, and one step's rate isn't a film's etch rate. The functionals' values are def2-TZVPD single points by PySCF 2.15.1, in SMD water unless another continuum is named, on B3LYP-D4's structures, which a learned potential proposed, and with B3LYP-D4's vibrations. Any CCSD(T) is Psi4 1.11's DLPNO, with MP2's correction to the basis limit and ωB97M-V's solvation. The separate reactants are the cluster alone, and the etchant with its waters, each at 1 mol/L but for water, which is pure. Every method's barrier is along the path whose top is the lowest found by ωB97M-V, though it may start from a minimum beside that path, and every method's highest free energy is on that same path, which needn't be the lowest by the other methods. These calculations missed their check against measurements. ωB97M-V's barriers are 13 kJ/mol (17%) off on average for molecules in water, and order 49 of 53 clearly different pairs rightly, but its differences are about as far off as the measured ones are large. Against films' etch rates it's 27 kJ/mol (30%) off for Si, Ge and their compounds, and 44 (54%) too low for metals' oxides. It orders only 24 of 35 clear pairs of films rightly, and wrongly makes nitride faster than silica in dilute HF, and Ge slower than Si in H₂O₂."], "members": [{"member": "SiF₃–SiH₃", "ωB97M-V": 51.2, "PBE0-D3(BJ)": 59.4, "r²SCAN-D4": 43.9, "LC-ωPBE-D3(BJ)": 74.3, "CCSD(T)": 63.4, "ωB97M-V in C-PCM": 45.8}, {"member": "SiF₃–SiH₂SiH₃", "ωB97M-V": 40.5, "PBE0-D3(BJ)": 48.8, "r²SCAN-D4": 34.2, "LC-ωPBE-D3(BJ)": 66.5, "CCSD(T)": 52.8, "ωB97M-V in C-PCM": 35.9}, {"member": "SiF₃–SiH(SiH₃)₂", "ωB97M-V": 27.6, "PBE0-D3(BJ)": 35.4, "r²SCAN-D4": 28.2, "LC-ωPBE-D3(BJ)": 52.6, "CCSD(T)": 37.1, "ωB97M-V in C-PCM": 35.7}, {"member": "SiF₃–Si(SiH₃)₂GeH₃", "ωB97M-V": 27.0, "PBE0-D3(BJ)": 35.5, "r²SCAN-D4": 27.8, "LC-ωPBE-D3(BJ)": 44.4, "ωB97M-V in C-PCM": 33.9}, {"member": "SiF₃–Si(SiH₃)(GeH₃)₂", "ωB97M-V": 27.8, "PBE0-D3(BJ)": 35.3, "r²SCAN-D4": 28.0, "LC-ωPBE-D3(BJ)": 48.3, "ωB97M-V in C-PCM": 33.9}, {"member": "SiF₃–Ge(SiH₃)₃", "ωB97M-V": 26.3, "PBE0-D3(BJ)": 33.6, "r²SCAN-D4": 26.6, "LC-ωPBE-D3(BJ)": 31.3, "ωB97M-V in C-PCM": 36.2}, {"member": "SiF₃–Ge(GeH₃)₃", "ωB97M-V": 31.3, "PBE0-D3(BJ)": 36.8, "r²SCAN-D4": 30.5, "LC-ωPBE-D3(BJ)": 39.8, "ωB97M-V in C-PCM": 36.7}], "agreement": {"margin": 4.0, "all methods": {"on_each_member's_sign": {"agree": 7, "disagree": 0}, "on_each_pair's_order": {"agree": 6, "disagree": 1, "too_close_to_tell": 14}}, "PBE0-D3(BJ) against ωB97M-V": {"on_each_member's_sign": {"agree": 7, "disagree": 0}, "on_each_pair's_order": {"agree": 11, "disagree": 0, "too_close_to_tell": 10}, "mean_difference": 7.59, "mean_absolute_difference_as_percent_of_the_mean_size": 22.9, "mean_absolute_difference_in_changes_between_members_as_percent_of_their_mean_size": 11.1}, "r²SCAN-D4 against ωB97M-V": {"on_each_member's_sign": {"agree": 7, "disagree": 0}, "on_each_pair's_order": {"agree": 10, "disagree": 0, "too_close_to_tell": 11}, "mean_difference": -1.79, "mean_absolute_difference_as_percent_of_the_mean_size": 7.0, "mean_absolute_difference_in_changes_between_members_as_percent_of_their_mean_size": 37.2}, "LC-ωPBE-D3(BJ) against ωB97M-V": {"on_each_member's_sign": {"agree": 7, "disagree": 0}, "on_each_pair's_order": {"agree": 12, "disagree": 1, "too_close_to_tell": 8}, "mean_difference": 17.9, "mean_absolute_difference_as_percent_of_the_mean_size": 54.2, "mean_absolute_difference_in_changes_between_members_as_percent_of_their_mean_size": 96.5}, "ωB97M-V in C-PCM against ωB97M-V": {"on_each_member's_sign": {"agree": 7, "disagree": 0}, "on_each_pair's_order": {"agree": 6, "disagree": 0, "too_close_to_tell": 15}, "mean_difference": 3.77, "mean_absolute_difference_as_percent_of_the_mean_size": 20.0, "mean_absolute_difference_in_changes_between_members_as_percent_of_their_mean_size": 69.1}, "CCSD(T) against ωB97M-V": {"on_each_member's_sign": {"agree": 3, "disagree": 0}, "on_each_pair's_order": {"agree": 3, "disagree": 0}, "mean_difference": 11.3, "mean_absolute_difference_as_percent_of_the_mean_size": 28.5, "mean_absolute_difference_in_changes_between_members_as_percent_of_their_mean_size": 11.9}}}]}